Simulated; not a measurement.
{"formula": "Ra2NH", "space_group": "P-3m1", "property": "band gap", "method": {"name": "HSE06, without phonons or spin–orbit coupling, but for the values that name the coupling", "program": "dft", "known_error": "In our tests on 150 semiconductors to which it gave 1 to 4 eV, HSE06 missed the measured gap by 0.3 eV on average, and was up to about 1 eV too narrow in ionic ones."}, "notes": ["The change that spin–orbit coupling makes to the gap is from HSE06 made self-consistent with it.", "In our tests on 16 gaps under 4 eV, HSE06 with the coupling was 0.2 eV narrower than measured on average, and it can be 1 eV narrower in an ionic crystal.", "The remaining notes are on the crystal's structure and ground state.", "Nearly all the compounds of Ra from which the hull is built are copies of like elements' compounds, so a missing competing phase is likelier than usual."], "values": {"band_gap_eV": 1.82, "gap_type": "indirect", "valence_top_at": "L", "conduction_bottom_at": "A", "least_direct_gap_eV": 2.37, "least_direct_gap_at": "L", "band_gap_with_spin_orbit_eV": 1.72, "least_direct_gap_with_spin_orbit_eV": 2.25}, "structure": {"cell": {"a": 4.019, "c": 7.049}, "sites": [["Ra", "2d", "1/3", "2/3", 0.2249], ["N", "1a", 0, 0, 0], ["H", "1b", 0, 0, 0.5]], "relaxed_in": "r²SCAN+rVV10", "starting_structure": "a guess, made by putting other elements into another crystal's structure, with its cell estimated from like compounds, by learned potentials and a fit to DFT's volumes"}, "ground_state": {"method": "r²SCAN+rVV10", "program": "dft", "energy_above_hull_meV_per_atom": 0, "band_gap_eV": 1.34, "band_gap_with_spin_orbit_eV": 1.26, "magnetic_order": "none"}, "run_times": {"this_property": ["HSE06 single point with band energies, 2 runs (4 atoms): 7 s (48 k-points, bands at 2 k-points) and 21 s (196 k-points, bands at 4 k-points) on 16 vCPUs (AMD EPYC).", "HSE06+SOC single point with band energies (4 atoms, 48 k-points, bands at 2 k-points): 3.7 min on 16 vCPUs (AMD EPYC).", "Together these used 67 vCPU-minutes."]}}